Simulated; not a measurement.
{"formula": "TaNbMn4", "space_group": "P-3m1", "property": "orbital make-up of the electronic states", "method": {"name": "r²SCAN, with Löwdin's projections of the states", "program": "our DFT code", "known_error": "In our tests on 61 crystals, our DFT code and VASP agreed within 0.05 eV on a centre and 1 point on a share nine times in ten, but another choice of orbitals often changes a share by 10 to 60% of itself, and typically moves a centre by 0.1 eV, or by 0.3 for an early metal's d and 0.7 for a metal's p."}, "notes": ["Our DFT code projects the states on free atoms' orbitals, made orthogonal by Löwdin's method, and our own script averages over energy, so counts and shares are approximate.", "A shell's centre is the mean energy of the middle 80% of its filled states, over all its element's atoms, and its marks are the means around their 10% and 90% points. Its count includes its share of the bonds, so a formally empty shell has one too.", "Energies are from the Fermi level, and states are counted down to −12 eV, or −17 for Ta 5d and Nb 4d. A shell may have gaps between its marks, so its centre is a mean and needn't be a level. Weight in a distant band can pull a mark far out, and the centre too.", "Densities of states are of both spins, and are converged to about 5%, except beside narrow peaks and in dips. Those at the Fermi level are averaged over about 0.1 eV, so beside a steep edge they take in its tail.", "The rest of the states lies in shells that aren't named, such as most elements' outer s, or in no orbital, as between the atoms. Most metals' empty p shells aren't projected on, so their neighbours' counts and shares take in part of that weight.", "These states are calculated without spin–orbit coupling, which would split Ta 5d.", "The remaining notes are on the crystal's structure and ground state.", "A non-collinear magnetic order, of which none was calculated, may be lower.", "r²SCAN can give a metal moments that are too large, or that the real one lacks, and can choose the wrong order."], "caution": "The crystal's structure or ground state is in some doubt; see the notes after the results.", "structure": {"cell": {"a": 5.001, "c": 8.015}, "sites": [["Ta", "2d", "1/3", "2/3", 0.0684], ["Nb", "2d", "1/3", "2/3", 0.4311], ["Mn", "1a", 0, 0, 0], ["Mn", "1b", 0, 0, 0.5], ["Mn", "6i", 0.1718, 0.8282, 0.7516]], "relaxed_in": "r²SCAN", "starting_structure": "a guess, made by putting other elements into another crystal's structure, and relaxing or resizing it with learned potentials"}, "values": {"filled_shells": {"Ta 5d": {"electrons_per_atom": 4.1, "centre_eV": -2.16, "lower_mark_eV": -4.5, "upper_mark_eV": -0.5}, "Nb 4d": {"electrons_per_atom": 4.4, "centre_eV": -2.01, "lower_mark_eV": -4.4, "upper_mark_eV": -0.4}, "Mn 3d": {"electrons_per_atom": 5.7, "centre_eV": -2.83, "lower_mark_eV": -4.3, "upper_mark_eV": -0.9}}, "states_at_the_fermi_level_per_eV_per_atom": 0.75, "mean_states_per_eV_per_atom_in_ranges_from_the_fermi_level": {"−1.5 to 0 eV": 1.06, "−0.3 to 0 eV": 0.72, "0 to 0.3 eV": 0.72, "0 to 1.5 eV": 1.07}, "shares_at_the_fermi_level_percent": {"Mn 3d": 46, "Nb 4d": 22, "Ta 5d": 21, "the rest": 12}, "states_at_the_fermi_level_per_eV_per_atom_of_its_element": {"Ta 5d": 0.93, "Nb 4d": 0.97, "Mn 3d": 0.52}}, "ground_state": {"method": "r²SCAN", "program": "our DFT code", "energy_above_hull_meV_per_atom": 0, "magnetic_order": "antiferromagnetic"}, "notes_on_the_results": {"notes": ["Within 1.5 eV of the Fermi level the density of states, per eV and atom and averaged over about 0.1 eV, is highest (1.55) at −1.20 eV. It stays above half of that from −2.28 to −0.33 eV, which reaches beyond those 1.5 eV. Within 1.5 eV of the Fermi level it is lowest (0.68) at −0.20 eV.", "The remaining notes are on the crystal's structure and ground state.", "In its magnetic order, a distortion strains the crystal by up to 1.2% and shifts atoms by up to 0.08 Å, which is averaged out in the structure that is given."]}, "run_times": {"this_property": ["Our DFT code, r²SCAN single point with density of states (24 atoms, 140 k-points, 832-point k-mesh for the density of states, spin-polarised): 7.8 min on 16 vCPUs (AMD EPYC)."]}}